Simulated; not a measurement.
{"material": "Fm-3m Ag(111) on Fm-3m YN(100)", "family": "metals on semiconductors and insulators", "design": {"substrate": "YN", "film": "Ag", "fit": 1}, "method": "One abrupt interface between two stoichiometric slabs in vacuum, at 0 K, with the film strained to the substrate. Indices are on the axes of each space group's standard setting. Each crystal was relaxed beforehand in r²SCAN+rVV10 in VASP. The learned potential PET-MAD ranked its faces and endings, and with D3 chose the arrangement, and but for magnetic metals and some other magnets set the film's thinning and inner displacements and each slab's far face, which DFT holds as they are. r²SCAN+rVV10 in our DFT code (PAW, 480 eV, dipole correction) relaxed up to 6 Å on each side of the interface, and the same atoms of each slab alone, for up to three pairs of endings. The values are those of the pair with the highest work of separation less the cost of its two cuts, which is the potential's less what the bare slabs gain in DFT. Band edges are those of the unstrained bulk crystals in HSE06, plus any spin–orbit shift from r²SCAN in VASP, lined up by the atoms' potentials in each slab's middle, and followed to the interface along any field there.", "check_against_measurements": {"summary": "The barriers were compared with published measurements on 249 pairs, whatever face was measured and with a pair's two barriers related by its measured gap, and were 0.45 eV off for electrons and 0.53 for holes (root mean square), with the largest misses on wide gaps. Their differences between two substrates under one metal beat predicting none, though for electrons only narrowly without the gaps of over 5 eV, but those between two metals on one substrate didn't: they were 0.44 eV off against 0.38, though 70% of those measured at 0.2 eV or more had the right sign. The works were compared with those of 62 pairs, mostly from liquid drops on ceramics or glass and then raised by 28% (the median by which the solid metals' calculated surface energies exceed their liquids' measured surface tensions), and were 0.76 J/m² too high on average, most of all on nitrides, SiC and diamond, and their differences were worse than predicting none (1.04 against 0.54 J/m²). The dipole is unchecked. Where two metals' barriers were calculated to differ by 0.65 eV or more, the measured difference was typically a third of that, so a ranking of metals is the calculation's, and may not hold in real contacts. The 25 electron barriers that were calculated at 0.6 eV or less, with 1.5 eV or more for holes, were 0.5 eV too low on average. About a fifth of the library was added after this comparison: most of its magnets, ordered alloys and semimetals, every crystal of over 24 atoms, and those with Pr, Nd or a noble gas. Eleven electron barriers with those metals, seven of them Cr's, were then 0.77 eV off, or 0.43 without Cr on BN, which was 2.2 eV too low. Three more were stopped unfinished.", "properties": {"electron barrier": {"bar": "missed, with an error in a change of substrate of 0.63 eV, against a bar of 0.40 and 1.31 for predicting no change", "least_change_taken_as_resolved": "0.65 eV"}, "hole barrier": {"bar": "missed, with an error in a change of substrate of 0.80 eV, against a bar of 0.40 and 1.71 for predicting no change", "least_change_taken_as_resolved": "0.8 eV"}}, "failed": {"a barrier's change between two metals on one substrate": "an error of 0.44 eV, against a bar of 0.40 and 0.38 for predicting no change", "work of separation": "an error in a change of 1.04 J/m², against a bar of 0.45 and 0.54 for predicting no change"}}, "warnings": ["Nothing tests how far the two crystals would react in time, or whether this interface could be grown. Other faces, endings or oxygen contents can give very different values."], "caution": "Some of these results are doubtful; see the notes after them.", "substrate": {"formula": "YN", "space_group": "Fm-3m", "lattice_lengths_A": [4.887, 4.887, 4.887], "face": "(100)", "cells_in_the_ending": 1, "outer_planes_before_relaxing": "YN, YN at 2.4 Å", "on_the_relaxed_bare_face": "each element's outermost atom lies at a depth of 0.0 Å for Y and 0.0 Å for N", "hse06_gap_eV": 1.06, "r2scan_rvv10_gap_without_spin_orbit_coupling_eV": 0.55, "spin_orbit_coupling_included": true, "bare_ionisation_energy_eV": 3.99, "bare_electron_affinity_eV": 2.92}, "film": {"formula": "Ag", "space_group": "Fm-3m", "lattice_lengths_A": [4.083, 4.083, 4.083], "face": "(111)", "cells_in_the_ending": 1, "outer_planes_before_relaxing": "Ag, Ag at 2.4 Å", "note": "The lattice lengths are the unstrained crystal's, and the bare levels the strained film's.", "bare_work_function_eV": 4.54}, "fit": "5 cells of Ag(111) on 3 of YN(100), with [1-21] along [001], in 35.8 Å² and 85 atoms; the film is strained by +1.6% and −2.3% in the plane and +0.4% along its normal", "values": {"electron_barrier_eV": -0.06, "hole_barrier_eV": 1.13, "work_of_separation_J_per_m2": 1.15, "shortest_distance_across_A": 2.47, "interface_dipole_eV": 1.68}, "standard_errors": {"electron_barrier_eV": 0.2, "hole_barrier_eV": 0.2, "interface_dipole_eV": 0.2}, "definitions": {"electron_barrier_eV": "The substrate's conduction edge less the Fermi level.", "hole_barrier_eV": "The Fermi level less the substrate's valence edge.", "work_of_separation_J_per_m2": "The energy to part the interface into two relaxed slabs, with the film still strained.", "shortest_distance_across_A": "The shortest distance between an atom of the substrate and one of the film.", "interface_dipole_eV": "How far joining raises the film's levels against the substrate's, from where a common vacuum level puts them.", "standard_errors": "Rough allowances for tied endings, a field in a slab, charge in r²SCAN's bands or a semimetal's gap on the k-mesh. They aren't statistical, and leave out the method's own error."}, "search": ["the learned potential PET-MAD, with D3's dispersion, relaxed 32 placings, and has a work of separation of 1.29 J/m² for this one", "YN ends, before relaxing and in one cell of its face, in YN, YN at 2.4 Å"], "other_endings": [], "bonding": "shortest distance across 2.47 Å (Ag–N, the film's atom first); contacts within 1.17 times their covalent radii and 0.7 Å of both atoms' shortest: Ag–N 2.8 per nm² at 2.47 Å, Ag–Y 11.2 per nm² at 3.02–3.10 Å", "structure": {"cell_A": [[3.455, 3.455, 0.0], [-6.911, 3.455, 0.0], [0.0, 0.0, 48.0]], "symbols": "Y N Y N Y N Y N Y N Y N Y N Y N Y N Y N Y N Y N Y N Y N Y N Y N Y N Y N Y N Y N Y N Y N Y N Y N Y N Y N Y N Y N Y N Y N Ag Ag Ag Ag Ag Ag Ag Ag Ag Ag Ag Ag Ag Ag Ag Ag Ag Ag Ag Ag Ag Ag Ag Ag Ag", "substrate_atoms": 60, "positions_from_the_learned_potential_A": [[-1.73, 5.18, 6.92], [-3.46, 3.45, 6.96], [-3.45, 3.46, 9.3], [-1.73, 5.18, 9.29], [-1.73, 5.18, 11.76], [-0.0, 3.46, 11.76], [-3.46, 3.46, 14.2], [-1.73, 5.18, 14.2], [-1.73, 5.18, 16.64], [-3.46, 6.91, 16.64], [-3.46, 3.46, 19.09], [-1.73, 5.18, 19.09], [-1.73, 5.18, 21.53], [-0.0, 3.46, 21.53], [-3.46, 3.46, 23.97], [-1.73, 5.18, 23.97], [-1.72, 5.18, 26.43], [3.45, 3.46, 26.44], [-3.45, 3.45, 28.83], [-1.73, 5.19, 28.77], [-5.18, 5.18, 6.92], [3.45, 3.45, 6.96], [-6.91, 3.46, 9.3], [1.72, 1.73, 9.29], [1.73, 1.73, 11.76], [-3.46, 3.46, 11.76], [3.46, 3.46, 14.2], [-5.18, 5.18, 14.2], [1.73, 1.73, 16.64], [-0.0, 3.46, 16.64], [0.0, 0.0, 19.09], [1.73, 1.73, 19.09], [1.73, 1.73, 21.53], [-3.46, 3.46, 21.53], [0.0, 0.0, 23.97], [1.73, 1.73, 23.97], [1.73, 1.73, 26.43], [-0.0, 3.46, 26.44], [-3.45, 6.91, 28.86], [-5.17, 5.17, 28.75], [-1.73, 1.73, 6.92], [-0.0, 3.45, 6.96], [0.0, 3.46, 9.3], [-1.73, 1.73, 9.29], [-1.73, 1.73, 11.76], [3.46, 3.46, 11.76], [-0.0, 3.46, 14.2], [-1.73, 1.73, 14.2], [-1.73, 1.73, 16.64], [-3.46, 3.46, 16.64], [-0.0, 3.46, 19.09], [-1.73, 1.73, 19.09], [-1.73, 1.73, 21.53], [3.46, 3.46, 21.53], [-0.0, 3.46, 23.97], [-1.73, 1.73, 23.97], [-1.72, 1.73, 26.43], [-3.46, 3.46, 26.42], [-0.0, 3.45, 28.86], [-1.74, 1.74, 28.75], [-1.8, 0.96, 41.08], [0.48, 3.24, 38.7], [-0.01, 4.82, 36.35], [1.55, 4.36, 34.08], [0.4, 3.15, 31.83], [-3.88, 3.04, 41.08], [-1.6, 5.31, 38.7], [-5.54, 3.44, 36.35], [-3.99, 2.92, 33.83], [-1.7, 5.22, 31.31], [-1.11, 3.73, 41.08], [-2.29, 2.55, 38.7], [-2.78, 4.13, 36.35], [-1.25, 3.66, 33.98], [-2.32, 2.4, 31.54], [0.96, 1.65, 41.08], [-0.22, 0.47, 38.7], [-0.71, 2.06, 36.35], [0.91, 1.55, 34.08], [-0.31, 0.4, 31.83], [-3.19, 5.8, 41.08], [-4.36, 4.62, 38.7], [2.06, 2.75, 36.35], [-3.25, 5.65, 33.97], [-4.51, 4.6, 31.54]], "relaxed_positions_A": [[-1.73, 5.18, 6.92], [-3.46, 3.45, 6.96], [-3.45, 3.46, 9.3], [-1.73, 5.18, 9.29], [-1.73, 5.18, 11.76], [0.0, 3.46, 11.76], [-3.46, 3.46, 14.2], [-1.73, 5.18, 14.2], [-1.73, 5.18, 16.64], [-3.46, 6.91, 16.64], [-3.46, 3.46, 19.09], [-1.73, 5.18, 19.09], [-1.73, 5.18, 21.53], [0.0, 3.46, 21.53], [-3.46, 3.46, 23.97], [-1.73, 5.18, 23.97], [-1.73, 5.18, 26.41], [3.46, 3.45, 26.43], [-3.45, 3.46, 28.8], [-1.72, 5.18, 28.76], [-5.18, 5.18, 6.92], [3.45, 3.45, 6.96], [-6.91, 3.46, 9.3], [1.72, 1.73, 9.29], [1.73, 1.73, 11.76], [-3.46, 3.46, 11.76], [3.46, 3.46, 14.2], [-5.18, 5.18, 14.2], [1.73, 1.73, 16.64], [0.0, 3.46, 16.64], [0.0, 0.0, 19.09], [1.73, 1.73, 19.09], [1.73, 1.73, 21.53], [-3.46, 3.46, 21.53], [0.0, 0.0, 23.97], [1.73, 1.73, 23.97], [1.73, 1.73, 26.42], [-0.0, 3.46, 26.43], [-3.46, 6.91, 28.85], [-5.17, 5.18, 28.74], [-1.73, 1.73, 6.92], [-0.0, 3.45, 6.96], [0.0, 3.46, 9.3], [-1.73, 1.73, 9.29], [-1.73, 1.73, 11.76], [3.46, 3.46, 11.76], [0.0, 3.46, 14.2], [-1.73, 1.73, 14.2], [-1.73, 1.73, 16.64], [-3.46, 3.46, 16.64], [0.0, 3.46, 19.09], [-1.73, 1.73, 19.09], [-1.73, 1.73, 21.53], [3.46, 3.46, 21.53], [0.0, 3.46, 23.97], [-1.73, 1.73, 23.97], [-1.72, 1.73, 26.42], [-3.45, 3.46, 26.42], [0.0, 3.45, 28.85], [-1.74, 1.74, 28.74], [-1.8, 0.99, 41.03], [0.48, 3.26, 38.65], [-0.01, 4.85, 36.3], [1.55, 4.37, 34.04], [0.38, 3.13, 31.82], [-3.88, 3.06, 41.03], [-1.6, 5.34, 38.65], [-5.54, 3.46, 36.3], [-3.99, 2.92, 33.78], [-1.71, 5.2, 31.24], [-1.11, 3.75, 41.03], [-2.29, 2.57, 38.65], [-2.78, 4.16, 36.3], [-1.26, 3.66, 33.94], [-2.32, 2.37, 31.48], [0.96, 1.68, 41.03], [-0.21, 0.5, 38.65], [-0.7, 2.08, 36.3], [0.92, 1.55, 34.04], [-0.32, 0.37, 31.82], [-3.18, 5.83, 41.03], [-4.36, 4.65, 38.65], [2.06, 2.77, 36.3], [-3.25, 5.66, 33.95], [-4.54, 4.58, 31.49]], "largest_force_eV_per_A": 0.054}, "notes_on_the_results": {"known_limit": "Against measurements of liquid metals on crystals with a gap, this method's works of separation did worse than predicting no change. They are those of ideal, clean faces, and can be many times the measured ones, above all on diamond, SiC and nitrides. Our DFT code often warns that a k-mesh, which is shifted off Γ, lacks the crystal's symmetry. For 107 bulk crystals with that warning, the HSE06 gaps were within 0.1 eV of VASP's. Its effect on the slabs is untested. ", "warnings": ["The Fermi level has reached r²SCAN's own conduction band, whose carriers hold it back, so the barriers are less sure. The edges are read just behind the relaxed atoms.", "A negative barrier's size isn't reliable, since the edges were corrected after the charge had settled, and the k-mesh misses the band's extremum. It means that there is little or no barrier, and that the other is about the gap."]}, "run_times": ["structure search with the learned potential PET-MAD and D3 (85 atoms): 126 s on 16 vCPUs (AMD EPYC).", "r²SCAN+rVV10 potentials and edges of a bulk crystal in our DFT code (2 atoms): 4 s on 16 vCPUs (AMD EPYC).", "HSE06 band edges of a bulk crystal in our DFT code (2 atoms): 5 s on 16 vCPUs (AMD EPYC).", "r²SCAN+rVV10 relaxation of a slab in our DFT code, 3 runs (25 to 85 atoms): 15 to 235 s each on 16 vCPUs (AMD EPYC, Intel Xeon).", "r²SCAN+rVV10 single point of a slab in our DFT code, 3 runs (25 to 85 atoms): 21 to 158 s each on 16 vCPUs (AMD EPYC, Intel Xeon)."]}